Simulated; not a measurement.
{"film": "amorphous In–Ga–Zn oxide (In:Ga:Zn = 2:1:1)", "defect": "one added F", "series": "Added F atoms in amorphous In–Ga–Zn oxide (In:Ga:Zn = 2:1:1), from site to site", "method": "Plane-wave PAW DFT in our DFT code, at the one k-point (¼, ¼, ¼) and at the film's own fixed lattice. r²SCAN found the structures, with the middle of a smooth cutoff at 330 eV in the searches and then at 540 eV. HSE06, DD-PBE0 and HISS are single points at those structures, at 510 eV. DD-PBE0 has 1/ε∞ = 0.267 of exact exchange, by the film's calculated ε∞, and HISS is a double range-separated hybrid. An even number of electrons was relaxed without spin, and then tested for a lower magnetic state in r²SCAN, but not in the hybrids. \"HSE06, relaxed\" is no single point, but has each structure converged again in HSE06. At each charge DFT relaxed starting structures about the site. Where a first round of those gave a form of the wanted sort, with an even number of electrons, a learned potential proposed more. The lowest form of that sort was taken, which needn't be the lowest in the cell. Where hops were searched, it then settled, step by step, into any lower minimum that it reaches with its charge kept, either over less than 0.2 eV or, if that minimum is no hop away, by a way no higher than its lowest hop. The film wasn't annealed about it. Only the ion F⁻ was searched, between the film's atoms or in the place of an O that it pushes out. The first starts lay within about 3.5 Å of the chosen O, and were followed wherever they relaxed to. A hop moves the defect by over 1.5 Å, or changes which anions are bonded to each other. It keeps its charge all the way, and in r²SCAN has a barrier back of at least 0.15 eV. Ways on which the charge leaves for a band weren't aimed at, and don't count. A move of under 2.5 Å counts only if the ion both loses a metal and gains one. Changing places with an O was hardly searched. A hop may only cross the void that it's in, and leaving that can take several times as much, so the lowest doesn't show how mobile it is. A hop's barrier is r²SCAN's highest saddle over the start, with no zero-point energy or correction for images. Where it has several, those within 0.1 eV of that one were tested too, and some lower ones, as where its prefactor is large. Its rate adds the waiting time over any of them that lengthens the wait by a quarter or more in some method. An untested one may still be the slowest. A rate is along that one way, and counts no time in any minimum but the start. A hop's end may fall further. A single hop may be undone, so these aren't the activation energies of diffusion. Climbing-image nudged elastic bands (NEBs) ran towards the likeliest neighbouring minima. A saddle was sought at each hump, and any that converged was relaxed down both sides, until saddles, or NEBs with no hump, joined the two ends, or a few rounds had run. The lowest hops found are given, with each sort of end in turn. Rates are from harmonic transition-state theory with quantum modes and no thermal expansion, times Skodje and Truhlar's tunnelling factor for a parabolic barrier. A prefactor is one saddle's rate divided by exp(−barrier/kT), so it includes the zero-point energy, which the barrier leaves out. Every method's rate has r²SCAN's prefactor, in which any other mode within 15 cm⁻¹ of zero counts as 15. The modes are the whole cell's, at the lower cutoff. Structures and charges are r²SCAN's. A way that was still unjoined after a few rounds of NEBs was dropped, unless those put it under every joined hop, in which case more were run. In, Ga and Zn count as bonded to O, F or N within 2.65, 2.35 and 2.5 Å, and to Cl within 0.35 more. Two anions are bonded within 2.1 Å, or 2.3 with Cl. A metal's count of O leaves out an added O₂. Its bond to O is broken or made if it passes that length by 0.15 Å on both sides.", "film's_making": "The film is modelled by 8 cubic, periodic and stoichiometric cells of 171 atoms, with no surface and no hydrogen of their own. A learned potential cooled each from a melt, at 10 K/ps from 1,900 to 700 K, at no pressure. r²SCAN relaxed the cells to zero pressure, though a cube keeps a shear stress of about 1 GPa, and aged them: it put a vacancy (neutral, and +2) or a proton at each O, or a hydride beside each metal atom, relaxed, undid that and relaxed again, and kept any form that was over 0.04 eV lower with no O–O or metal–metal bond. A wider search can still find lower ones. A sputtered or ALD film isn't made so, and its structure may differ.", "known_errors": "At 14 sites of seven such defects in two compositions, r²SCAN's search was repeated with about twice the starts and paths. Two, of F and Cl in an O's place, found lower starts and hadn't ended. Of the others' 14 lowest barriers, eight stayed within 0.05 eV, and six fell, by 3 to 23%, so a lower hop is often missed. Converged again in cells four times as large, in r²SCAN at the lower cutoff, 13 barriers moved by 0.06 eV (root mean square; 4% of their mean), and one of them by about 20%. Another, which moves 26 atoms, didn't converge there. At the same structures, 94 r²SCAN barriers, none of them O₂'s, differed in VASP by 0.05 eV (root mean square; 4% of their mean), and the oxide ion's by 9%. Against the RPA at the same structures, 131 barriers of F, Cl, N₂ and the oxide ion differed by 8% in r²SCAN, 4% in HSE06, 5% in DD-PBE0 and 14% in HISS (root mean squares, over their mean of 1.3 eV). These defects' prefactors weren't tested, and nor was the harmonic approximation.", "lab_check": "We know of no measured barrier or rate that is surely this defect's, so these values are unchecked.", "cell": {"atoms": "In36 Ga18 Zn18 O99", "side_Å": 13.01, "film's_density_g/cm³": 6.1}, "site": "cell 2, site 152, an O that was chosen at random, apart from its cell's others", "charges": [{"charge": "−1", "start": {"it_is": "a fluoride ion", "its_anions": [{"atom": "F", "its_metals_(and_how_many_O_each_has)": "Ga at 2.03 Å (4 O), In at 2.31 Å (6 O), Zn at 2.32 Å (4 O)", "Bader_charge_e": -0.81}]}, "search": "21 relaxations at neighbouring places, 25 NEBs and 37 saddles, some of which may be the same", "hops": [{"hop": "F moves to another place", "its_move_Å": 3.88, "its_metals": {"kept": "none", "lost": "InGaZn", "gained": "In2Ga"}, "saddles_on_the_way": 2, "film's_change": {"furthest_move": "F by 3.88 Å", "move_over_0.5_Å": "1 F, 6 O, 1 Zn and 1 In", "bonds_broken": "4 In–O, 1 Ga–O and 1 Zn–O", "bonds_made": "4 In–O, 2 Ga–O and 3 Zn–O"}, "saddle": {"its_unstable_mode_moves_most": "O", "its_anions": [{"atom": "F", "its_metals_(and_how_many_O_each_has)": "In at 2.08 Å (4 O), Ga at 2.24 Å (4 O), Zn at 2.30 Å (4 O)", "Bader_charge_e": -0.8}], "moving_O's_metals": "Ga at 1.89 Å (4 O), In at 2.16 Å (5 O), In at 2.19 Å (6 O)", "atoms_within_3.5_Å_of_the_moving_O_xyz": "O 0.00 0.00 0.00; Ga 0.68 -0.51 -1.69; In 0.13 -1.33 1.69; In -0.70 1.85 0.94; Ga -2.24 -0.92 -0.13; F 2.52 0.03 -0.53; O 0.17 0.66 2.57; O -1.17 -2.38 0.31; O -2.49 0.64 0.78; O -0.99 -1.10 -2.29; O 1.19 2.78 0.17; O 0.97 1.02 -2.70; Zn 0.83 2.67 -1.81; In 2.99 1.51 0.86; O 1.77 -1.92 -2.27", "imaginary_wavenumber_cm⁻¹": 90}, "end": {"it_is": "a fluoride ion", "its_anions": [{"atom": "F", "its_metals_(and_how_many_O_each_has)": "In at 2.17 Å (4 O), Ga at 2.23 Å (4 O), In at 2.35 Å (4 O)", "Bader_charge_e": -0.8}]}, "end_over_the_start_eV": {"r²SCAN": -0.16, "HSE06": 0.02, "DD-PBE0": 0.04, "HISS": 0.24, "HSE06, relaxed": 0.02}, "barrier_eV": {"r²SCAN": 0.68, "HSE06": 0.7, "DD-PBE0": 0.7, "HISS": 0.68, "HSE06, relaxed": 0.71}, "barrier's_range_across_methods": {"eV": 0.03, "percent_of_their_mean": 4}, "zero-point_change_eV": 0.01, "rates": {"100 °C": {"prefactor_THz": 7.3, "log10_of_the_rate_per_second": {"r²SCAN": 3.6, "HSE06": 3.4, "DD-PBE0": 3.5, "HISS": 3.7, "HSE06, relaxed": 3.3}, "range_in_decades": 0.4}, "250 °C": {"prefactor_THz": 8.3, "log10_of_the_rate_per_second": {"r²SCAN": 6.3, "HSE06": 6.2, "DD-PBE0": 6.2, "HISS": 6.4, "HSE06, relaxed": 6.1}, "range_in_decades": 0.3}, "400 °C": {"prefactor_THz": 8.7, "log10_of_the_rate_per_second": {"r²SCAN": 7.8, "HSE06": 7.7, "DD-PBE0": 7.7, "HISS": 7.8, "HSE06, relaxed": 7.6}, "range_in_decades": 0.2}}}, {"hop": "F moves to another place", "its_move_Å": 4.03, "its_metals": {"kept": "none", "lost": "InGaZn", "gained": "InGaZn"}, "saddles_on_the_way": 2, "film's_change": {"furthest_move": "F by 4.03 Å", "move_over_0.5_Å": "1 F and 1 O"}, "saddle": {"its_unstable_mode_moves_most": "F", "its_anions": [{"atom": "F", "its_metals_(and_how_many_O_each_has)": "In at 2.09 Å (5 O), Ga at 2.22 Å (4 O), Ga at 2.30 Å (4 O)", "Bader_charge_e": -0.81}], "atoms_within_3.5_Å_of_the_moving_F_xyz": "F 0.00 0.00 0.00; In 0.21 0.39 2.04; Ga 1.92 0.80 -0.77; Ga -1.83 -1.35 -0.36; O 1.21 -0.40 -2.04; O 1.99 0.91 1.03; O -1.68 -0.94 1.50; O -1.89 0.08 -1.57; Zn -1.77 1.68 -0.58; Zn 1.05 -2.17 -1.00; O -1.49 1.95 1.41; O -0.80 -2.75 -1.06; Zn -0.77 -0.61 -3.06; O 1.71 2.41 -1.62; O 1.74 -2.88 0.77", "imaginary_wavenumber_cm⁻¹": 149}, "end": {"it_is": "a fluoride ion", "its_anions": [{"atom": "F", "its_metals_(and_how_many_O_each_has)": "Zn at 2.00 Å (3 O), Ga at 2.03 Å (4 O), In at 2.29 Å (5 O)", "Bader_charge_e": -0.79}]}, "end_over_the_start_eV": {"r²SCAN": -0.03, "HSE06": -0.05, "DD-PBE0": -0.06, "HISS": -0.1, "HSE06, relaxed": -0.05}, "barrier_eV": {"r²SCAN": 0.96, "HSE06": 1.0, "DD-PBE0": 1.0, "HISS": 1.03, "HSE06, relaxed": 1.01}, "barrier's_range_across_methods": {"eV": 0.07, "percent_of_their_mean": 7}, "zero-point_change_eV": 0.02, "rates": {"100 °C": {"prefactor_THz": 1.7, "log10_of_the_rate_per_second": {"r²SCAN": -0.7, "HSE06": -1.3, "DD-PBE0": -1.2, "HISS": -1.6, "HSE06, relaxed": -1.4}, "range_in_decades": 0.9}, "250 °C": {"prefactor_THz": 1.9, "log10_of_the_rate_per_second": {"r²SCAN": 3.0, "HSE06": 2.6, "DD-PBE0": 2.7, "HISS": 2.4, "HSE06, relaxed": 2.6}, "range_in_decades": 0.6}, "400 °C": {"prefactor_THz": 2.0, "log10_of_the_rate_per_second": {"r²SCAN": 5.1, "HSE06": 4.8, "DD-PBE0": 4.8, "HISS": 4.6, "HSE06, relaxed": 4.8}, "range_in_decades": 0.5}}}], "barriers_of_the_other_hops_that_were_found,_in_r²SCAN_at_the_lower_cutoff_eV": [1.24, 1.82, 1.95, 2.12], "notes": ["r²SCAN's search also met a minimum 0.16 eV under the start, with the defect 3.9 Å away and 9 of the atoms moved by over 0.5 Å."]}], "note_on_the_runs": "A run of rough relaxations has up to four, with the time of all and the steps of the longest.", "run_times": ["rough r²SCAN relaxations of a search, in our DFT code, 6 runs (172 atoms): 167 to 2,021 s each on 4 vCPUs (AMD EPYC, Intel Xeon).", "rough r²SCAN bands, with their saddles and descents, in our DFT code, 25 runs (172 atoms): 781 to 17,126 s each on 4 vCPUs (AMD EPYC, Intel Xeon).", "r²SCAN saddle search and single point, in our DFT code, 2 runs (172 atoms): 325 to 551 s each on 8 vCPUs (AMD EPYC, Intel Xeon).", "single points in HSE06, DD-PBE0, HISS, with the search for lower states, in our DFT code, 4 runs (172 atoms): 45 to 50 s each on one H100.", "HSE06 saddle search and single point, in our DFT code, 2 runs (172 atoms): 30 s each on one H100.", "r²SCAN relaxation and single point, in our DFT code, 2 runs (172 atoms): 396 to 448 s each on 8 vCPUs (Intel Xeon).", "HSE06 relaxation and single point, in our DFT code, 2 runs (172 atoms): 23 to 40 s each on one H100.", "the whole cell's rough r²SCAN force constants, by finite differences, in our DFT code, 3 runs (172 atoms): 216 to 237 s each on one H100."]}